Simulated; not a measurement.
{"reaction": "GeCl2 + CH3 → GeCl + CH3Cl", "what": "Abstraction in the gas: CH3 takes Cl from Ge.", "about": "One reaction of two uncharged molecules in the gas. The first is a precursor for atomic layer or chemical vapour deposition, a fragment of one or the product of its earlier exchanges, and the other a co-reactant, etchant, by-product or radical that it may meet. Such reactions run where doses overlap, and are only analogues of those on a surface. The reaction was listed by rule, so the same pair may react faster in another way, and its molecules may never have been made. Each is taken as a monomer, though some, such as BH3 and many of Al's, dimerise. Formulas show which atoms are joined, and no multiple bonds.", "method": {"program": "PySCF 2.15.1, in Gaussian basis sets with density fitting. Elements beyond Kr have scalar-relativistic core potentials, and lighter ones no relativity.", "search": "The learned potential OrbMol-v2 searched each molecule's shapes, conformers and spins. It sought the path from random guesses with the bonds half made, and by drawing the free molecules together, and followed each saddle down on both sides. Isomers of one complex are taken to interconvert freely.", "structures": "The lowest few forms of each molecule and the lowest path's saddles were relaxed in ωB97X-D3(BJ), in def2-TZVP with def2-SVP on C and H. So were that path's intermediates, and the reactants' complex and the deepest one where the potential binds them by over 34 kJ/mol, in one whole spin. That functional also gave the harmonic vibrations (by finite differences), the dipoles, the Mayer bond orders and the Hirshfeld charges, whose free atoms are spherical, spin-restricted Hartree–Fock ones.", "energies": "Single points on those structures in def2-TZVPD, with no counterpoise correction. ωB97M-V is the main method, and each molecule has the spin that is lowest in it. Open shells are unrestricted, and so is a singlet saddle, pair's complex or molecule with a partly filled d shell, where ωB97X-D3(BJ) finds that lower. Those states were tested for stability only in that functional, from which the others start. The d⁰ molecules of Cr, Ru and Os were tested too, unless a doubt says otherwise, but are taken as open shells only where all four functionals prefer that by 8 kJ/mol or more, since exact exchange favours it. Other singlet molecules are restricted and untested. r²SCAN has no exact exchange, and usually puts barriers too low. Spin–orbit coupling is left out, but for the levels of free O, OH and halogen atoms, which are from separate first-order PBE0 runs in our DFT code.", "CCSD(T)": "On restricted Hartree–Fock orbitals with a frozen core, in def2-TZVPP, plus MP2's change on going to def2-QZVPP. It isn't extrapolated to a complete basis. Transition metals' outer s and p shells, and the d shells of Ga to Br and In to I, are correlated in these valence bases with no counterpoise correction, which overbinds their saddles and complexes (by up to 26 kJ/mol, or 39%, in a few tests in MP2).", "thermal_terms": "Ideal gases at 1 bar, of rigid rotors with unscaled harmonic vibrations, each in one conformer. The entropy of modes under about 100 cm⁻¹ is damped by Grimme's formula. All the methods share these terms."}, "known_errors": ["Against measurements on small molecules, ωB97M-V missed three of our five marks. Its reaction enthalpies are off by 7 kJ/mol on average (8%) in 27 cases with no transition metal, which passed, and by 20 (24%) in 14 with one, which missed. Its 16 rates of abstraction are off threefold on average, which passed. Its 12 other rates are off twentyfold, and their changes between like cases by 106%, which missed. The worst are its only two of transition metals: Ti(NMe2)4 with NH3 is ten million times too slow, for no known reason, and Fe(CO)4 with H2, which changes spin, 20,000 times too fast. Its 20 activation energies are off by 7 kJ/mol (42%), which missed. In that order CCSD(T), which lacks that Ti case, is off by 6%, 16%, elevenfold, eightfold and 21%. Four more cases have no calculated rate. Nearly all the rates are of silanes and germanes, and none is of Mo, W, Ru, Rh or Ir, nor of an exchange between centres, a silylation, an addition to an oxo or a transfer of O.", "In 47 random cases with a rate, most of them small, a separate search from other random starts gave one over ten times higher in 1 (2%), by 300,000 times, and over ten times lower in 2.", "DFT refines only the potential's lowest saddle for a stage, unless that fails. "], "molecules": {"GeCl2": {"spin": "singlet", "reacting_bonds": ["Ge–Cl 2.17 Å, order 1.10"], "charges_e": ["Ge +0.37"], "dipole_D": 2.05, "symmetry_number": 2}, "CH3": {"spin": "doublet", "dipole_D": 0.0, "symmetry_number": 6}, "GeCl": {"spin": "doublet", "dipole_D": 1.72, "symmetry_number": 1}, "CH3Cl": {"spin": "singlet", "reacting_bonds": ["C–Cl 1.77 Å, order 0.97"], "charges_e": ["C -0.08"], "dipole_D": 1.95, "symmetry_number": 3}}, "reaction_enthalpy_at_298_K_kJ_mol": {"ωB97M-V": 50.7, "PW6B95-D3(BJ)": 55.2, "PBE0-D3(BJ)": 54.9, "r²SCAN-D4": 73.8, "CCSD(T)": 55.3, "range": "23.1 kJ/mol, 40% of their mean size", "signs": "agree"}, "of_which_zero_point_kJ_mol": 18.6, "reaction_entropy_at_298_K_J_mol_K": -10.8, "ωB97M-V_reaction_free_energy_at_1_bar_kJ_mol": {"100 °C": 54.9, "200 °C": 56.4, "300 °C": 58.2, "400 °C": 60.2}, "paths": [{"whole_spin": "doublet", "tries": 240, "path": "The lowest found, which DFT didn't confirm whole, so it has no rate. A lower one may exist.", "stages": [{"no_saddle_in_DFT": "The potential has one between the reactants' complex and the products' complex. DFT converged one from it, but its descents didn't reach those minima.", "electronic_energy_of_the_potentials_saddle_over_the_free_reactants_kJ_mol": {"ωB97M-V": 82.5, "PW6B95-D3(BJ)": 66.0, "PBE0-D3(BJ)": 63.9, "r²SCAN-D4": 63.1, "range": "19.4 kJ/mol, 28% of their mean size", "signs": "agree"}}]}], "run_times": ["search over shapes, conformers and spins, with the learned potential OrbMol-v2, 4 runs (2 to 5 atoms): 13 to 24 s each on 4 vCPUs (AMD EPYC).", "ωB97X-D3(BJ) relaxations and vibrations, and single points in four functionals, in PySCF, 4 runs (2 to 5 atoms): 17 to 84 s each on 4 vCPUs (AMD EPYC, Intel Xeon).", "search for a reaction's path, with the learned potential OrbMol-v2, 2 runs (7 atoms): 100 to 211 s each on 16 vCPUs (AMD EPYC, Intel Xeon).", "ωB97X-D3(BJ) saddle search and vibrations, and single points in four functionals, in PySCF (7 atoms): 844 s on 8 vCPUs (AMD EPYC).", "CCSD(T) in a triple-zeta basis, and MP2 in that and a quadruple-zeta one, in PySCF, 4 runs (2 to 5 atoms): 11 to 60 s each on 4 vCPUs (AMD EPYC, Intel Xeon)."]}